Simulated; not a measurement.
{"material": "P6₄22 TaSi₂(10-11) on I-4 ZnGa₂S₄(100)", "family": "metals on semiconductors and insulators", "design": {"substrate": "ZnGa2S4", "film": "TaSi2", "fit": 1}, "method": "One abrupt interface between two stoichiometric slabs in vacuum, at 0 K, with the film strained to the substrate. Indices are on the axes of each space group's standard setting. Each crystal was relaxed beforehand in r²SCAN+rVV10 in VASP. The learned potential PET-MAD ranked its faces and endings, and with D3 chose the arrangement, and but for magnetic metals and some other magnets set the film's thinning and inner displacements and each slab's far face, which DFT holds as they are. r²SCAN+rVV10 in our DFT code (PAW, 480 eV, dipole correction) relaxed up to 6 Å on each side of the interface, and the same atoms of each slab alone, for up to three pairs of endings. The values are those of the pair with the highest work of separation less the cost of its two cuts, which is the potential's less what the bare slabs gain in DFT. Band edges are those of the unstrained bulk crystals in HSE06, plus any spin–orbit shift from r²SCAN in VASP, lined up by the atoms' potentials in each slab's middle, and followed to the interface along any field there.", "check_against_measurements": {"summary": "The barriers were compared with published measurements on 249 pairs, whatever face was measured and with a pair's two barriers related by its measured gap, and were 0.45 eV off for electrons and 0.53 for holes (root mean square), with the largest misses on wide gaps. Their differences between two substrates under one metal beat predicting none, though for electrons only narrowly without the gaps of over 5 eV, but those between two metals on one substrate didn't: they were 0.44 eV off against 0.38, though 70% of those measured at 0.2 eV or more had the right sign. The works were compared with those of 62 pairs, mostly from liquid drops on ceramics or glass and then raised by 28% (the median by which the solid metals' calculated surface energies exceed their liquids' measured surface tensions), and were 0.76 J/m² too high on average, most of all on nitrides, SiC and diamond, and their differences were worse than predicting none (1.04 against 0.54 J/m²). The dipole is unchecked. Where two metals' barriers were calculated to differ by 0.65 eV or more, the measured difference was typically a third of that, so a ranking of metals is the calculation's, and may not hold in real contacts. The 25 electron barriers that were calculated at 0.6 eV or less, with 1.5 eV or more for holes, were 0.5 eV too low on average. About a fifth of the library was added after this comparison: most of its magnets, ordered alloys and semimetals, every crystal of over 24 atoms, and those with Pr, Nd or a noble gas. Eleven electron barriers with those metals, seven of them Cr's, were then 0.77 eV off, or 0.43 without Cr on BN, which was 2.2 eV too low. Three more were stopped unfinished.", "properties": {"electron barrier": {"bar": "missed, with an error in a change of substrate of 0.63 eV, against a bar of 0.40 and 1.31 for predicting no change", "least_change_taken_as_resolved": "0.65 eV"}, "hole barrier": {"bar": "missed, with an error in a change of substrate of 0.80 eV, against a bar of 0.40 and 1.71 for predicting no change", "least_change_taken_as_resolved": "0.8 eV"}}, "failed": {"a barrier's change between two metals on one substrate": "an error of 0.44 eV, against a bar of 0.40 and 0.38 for predicting no change", "work of separation": "an error in a change of 1.04 J/m², against a bar of 0.45 and 0.54 for predicting no change"}}, "known_limit": "Against measurements of liquid metals on crystals with a gap, this method's works of separation did worse than predicting no change. They are those of ideal, clean faces, and can be many times the measured ones, above all on diamond, SiC and nitrides. Our DFT code often warns that a k-mesh, which is shifted off Γ, lacks the crystal's symmetry. For 107 bulk crystals with that warning, the HSE06 gaps were within 0.1 eV of VASP's. Its effect on the slabs is untested.", "warnings": ["Nothing tests how far the two crystals would react in time, or whether this interface could be grown. Other faces, endings or oxygen contents can give very different values."], "caution": "Some of these results are doubtful; see the notes after them.", "substrate": {"formula": "ZnGa2S4", "space_group": "I-4", "lattice_lengths_A": [5.279, 5.279, 10.337], "face": "(100)", "cells_in_the_ending": 1, "outer_planes_before_relaxing": "S₂, ZnGa₂ at 1.4 Å, S₄ at 2.7 Å (the cut goes through a plane of S₄, and leaves it partly filled, with S₂)", "on_the_relaxed_bare_face": "each element's outermost atom lies at a depth of 0.0 Å for S, 1.2 Å for Ga and 1.7 Å for Zn", "hse06_gap_eV": 3.57, "r2scan_rvv10_gap_without_spin_orbit_coupling_eV": 2.95, "spin_orbit_coupling_included": true, "bare_ionisation_energy_eV": 7.73, "bare_electron_affinity_eV": 4.15}, "film": {"formula": "TaSi2", "space_group": "P6_422", "lattice_lengths_A": [4.767, 4.767, 6.553], "face": "(10-11)", "cells_in_the_ending": 1, "outer_planes_before_relaxing": "Si, Si at 0.7 Å, TaSi at 1.2 Å, Ta at 1.8 Å (the cut goes through a plane of Si₂, and leaves it partly filled, with Si)", "on_the_relaxed_bare_face": "each element's outermost atom lies at a depth of 0.0 Å for Si and 1.0 Å for Ta", "note": "The lattice lengths are the unstrained crystal's, and the bare levels the strained film's.", "bare_work_function_eV": 4.62}, "fit": "3 cells of TaSi₂(10-11) on 2 of ZnGa₂S₄(100), with [01-1-1] along [001], in 109.1 Å² and 206 atoms; the film is strained by +3.4% and −4.8% in the plane and +1.1% along its normal", "values": {"electron_barrier_eV": 1.55, "hole_barrier_eV": 2.02, "work_of_separation_J_per_m2": 1.0, "shortest_distance_across_A": 2.27, "interface_dipole_eV": -1.09}, "standard_errors": {}, "definitions": {"electron_barrier_eV": "The substrate's conduction edge less the Fermi level.", "hole_barrier_eV": "The Fermi level less the substrate's valence edge.", "work_of_separation_J_per_m2": "The energy to part the interface into two relaxed slabs, with the film still strained.", "shortest_distance_across_A": "The shortest distance between an atom of the substrate and one of the film.", "interface_dipole_eV": "How far joining raises the film's levels against the substrate's, from where a common vacuum level puts them."}, "search": ["the learned potential PET-MAD, with D3's dispersion, relaxed 96 placings of 3 pairs of endings, and has a work of separation of 1.11 J/m² for this one", "ZnGa₂S₄ ends, before relaxing and in one cell of its face, in S₂, ZnGa₂ at 1.4 Å, S₄ at 2.7 Å (the cut goes through a plane of S₄, and leaves it partly filled, with S₂)", "TaSi₂ ends, before relaxing and in one cell of its face, in Si, Si at 0.7 Å, TaSi at 1.2 Å, Ta at 1.8 Å (the cut goes through a plane of Si₂, and leaves it partly filled, with Si)", "TaSi₂ is chiral, and the search may have laid it in either hand"], "other_endings": ["in the same DFT with TaSi₂ ending in Si, TaSi at 0.5 Å, Ta at 1.1 Å, TaSi at 1.7 Å, which ranks 0.05 J/m² behind: electron barrier 1.79 eV, hole barrier 1.78 eV, dipole −1.32 eV and work of separation 1.09 J/m², with a bare work function of 4.63 eV for TaSi₂ and Si–S nearest across (its joined cell's furthest atom, of Ga, moved 1.56 Å; less sure, for a rearranged joined cell and the start of a reaction or of mixing)", "in the same DFT with TaSi₂ ending in Si₂, Si at 0.7 Å, TaSi at 1.2 Å, Ta at 1.8 Å, which ranks 0.32 J/m² behind: electron barrier 1.35 eV, hole barrier 2.23 eV, dipole −0.54 eV and work of separation 0.78 J/m², with a bare work function of 4.96 eV for TaSi₂ and Si–S nearest across (its joined cell's furthest atom, of Si, moved 0.88 Å; less sure, for a rearranged bare slab)"], "bonding": "shortest distance across 2.27 Å (Si–S, the film's atom first); contacts within 1.17 times their covalent radii and 0.7 Å of both atoms' shortest: Si–S 1.8 per nm² at 2.27–2.29 Å, Si–Zn 1.8 per nm² at 2.33–2.50 Å, Si–Ga 1.8 per nm² at 2.36–2.51 Å, Ta–S 3.7 per nm² at 2.44–2.73 Å", "structure": {"cell_A": [[0.0, 10.337, 0.0], [-10.558, 0.0, 0.0], [0.0, 0.0, 48.0]], "symbols": "S S Zn Ga Ga S S S S Zn Ga Ga S S S S Zn Ga Ga S S S S Zn Ga Ga S S S S Zn Ga Ga S S S S Zn Ga Ga S S S S Zn Ga Ga S S S S Zn Ga Ga S S S S Zn Ga Ga S S S S Zn Ga Ga S S S S Zn Ga Ga S S S S Zn Ga Ga S S S S Zn Ga Ga S S S S Zn Ga Ga S S Si Si Si Ta Ta Ta Si Si Si Si Si Si Ta Ta Ta Si Si Si Si Si Si Ta Ta Ta Si Si Si Si Si Si Ta Ta Ta Si Si Si Si Si Si Ta Ta Ta Si Si Si Si Si Si Ta Ta Ta Si Si Si Si Si Si Ta Ta Ta Si Si Si Si Si Si Ta Ta Ta Si Si Si Si Si Si Ta Ta Ta Si Si Si Si Si Si Ta Ta Ta Si Si Si Si Si Si Ta Ta Ta Si Si Si Si Si Si Ta Ta Ta Si Si Si", "substrate_atoms": 98, "positions_from_the_learned_potential_A": [[-3.91, 1.21, 7.45], [-1.36, 3.96, 7.56], [-10.25, 0.4, 9.17], [-0.33, 4.75, 9.28], [-2.67, 2.52, 8.69], [-1.33, 6.54, 10.2], [-3.9, 8.98, 10.24], [-3.91, 3.78, 10.29], [-1.38, 1.4, 10.31], [-2.66, 5.21, 11.63], [-2.61, 10.33, 11.59], [-10.54, 7.77, 11.6], [-3.97, 1.34, 12.87], [-1.27, 3.83, 12.9], [-1.37, 8.98, 12.94], [-3.95, 6.54, 13.0], [0.0, 0.0, 14.24], [0.0, 5.17, 14.24], [-2.64, 2.58, 14.24], [-1.34, 6.52, 15.5], [-3.9, 8.98, 15.55], [-4.02, 3.81, 15.58], [-1.3, 1.36, 15.62], [-2.64, 5.17, 16.88], [-2.64, 0.0, 16.88], [0.0, 7.75, 16.88], [-3.98, 1.36, 18.14], [-1.26, 3.81, 18.19], [-1.38, 8.98, 18.22], [-3.94, 6.52, 18.26], [0.0, 0.0, 19.52], [0.0, 5.17, 19.52], [-2.64, 2.58, 19.52], [-1.35, 6.51, 20.8], [-3.9, 8.95, 20.83], [-4.02, 3.83, 20.87], [-1.27, 1.35, 20.89], [-2.73, 5.24, 22.2], [-2.58, 10.28, 22.11], [-10.54, 7.71, 22.15], [-3.93, 1.37, 23.21], [-1.18, 3.85, 23.31], [-1.36, 8.89, 23.51], [-4.07, 6.52, 23.68], [-5.02, 0.08, 24.82], [-5.58, 5.19, 24.89], [-2.58, 2.6, 24.54], [-3.97, 3.81, 25.81], [-1.57, 0.96, 25.85], [-9.18, 1.21, 7.45], [-6.63, 3.96, 7.56], [-4.97, 0.4, 9.17], [-5.61, 4.75, 9.28], [-7.95, 2.52, 8.69], [-6.61, 6.54, 10.2], [-9.17, 8.98, 10.24], [-9.19, 3.78, 10.29], [-6.66, 1.4, 10.31], [-7.94, 5.21, 11.63], [-7.89, 10.33, 11.59], [-5.26, 7.77, 11.6], [-9.25, 1.34, 12.87], [-6.55, 3.83, 12.9], [-6.65, 8.98, 12.94], [-9.23, 6.54, 13.0], [-5.28, 0.0, 14.24], [-5.28, 5.17, 14.24], [-7.92, 2.58, 14.24], [-6.62, 6.52, 15.5], [-9.18, 8.98, 15.55], [-9.3, 3.81, 15.58], [-6.58, 1.36, 15.62], [-7.92, 5.17, 16.88], [-7.92, 0.0, 16.88], [-5.28, 7.75, 16.88], [-9.26, 1.36, 18.14], [-6.54, 3.81, 18.19], [-6.66, 8.98, 18.22], [-9.22, 6.52, 18.26], [-5.28, 0.0, 19.52], [-5.28, 5.17, 19.52], [-7.92, 2.58, 19.52], [-6.6, 6.6, 20.77], [-9.16, 8.95, 20.84], [-9.3, 3.83, 20.85], [-6.58, 1.34, 20.91], [-8.01, 5.32, 22.09], [-7.87, 10.29, 22.17], [-5.28, 7.78, 22.22], [-9.33, 1.25, 23.35], [-6.65, 3.94, 23.3], [-6.57, 9.04, 23.63], [-9.26, 6.55, 23.66], [-10.34, 10.05, 24.8], [-0.25, 5.28, 24.83], [-7.97, 2.61, 24.54], [-9.39, 3.68, 26.06], [-6.44, 1.63, 25.8], [-1.37, 2.43, 40.55], [-9.55, 1.79, 40.22], [-1.64, 6.12, 39.65], [-3.31, 0.93, 39.59], [-0.56, 10.2, 39.0], [-2.89, 3.95, 38.48], [-1.01, 2.3, 38.24], [-8.84, 1.1, 37.94], [-2.44, 10.32, 37.27], [-0.68, 5.15, 37.31], [-3.04, 5.74, 36.66], [-1.89, 3.07, 36.13], [-0.11, 1.24, 36.11], [-4.31, 3.58, 35.53], [-3.19, 0.8, 34.97], [-1.33, 9.44, 34.92], [-2.09, 4.84, 34.41], [-9.75, 0.27, 33.79], [-0.96, 1.98, 33.79], [-3.3, 2.59, 33.14], [-2.16, 10.22, 32.65], [-3.92, 4.97, 32.6], [-1.07, 3.86, 32.05], [-10.5, 1.09, 31.47], [-1.6, 6.27, 31.43], [-2.35, 1.65, 30.88], [-3.01, 4.0, 30.3], [-1.24, 9.18, 30.26], [-0.06, 2.91, 29.65], [-2.41, 7.14, 29.21], [-0.72, 5.28, 29.17], [-1.31, 0.74, 28.43], [-3.59, 4.99, 27.93], [-2.01, 3.11, 28.17], [-9.68, 1.96, 27.52], [-1.33, 6.14, 26.76], [-8.41, 5.87, 40.55], [-6.03, 5.24, 40.22], [-8.68, 9.57, 39.65], [-10.35, 4.37, 39.59], [-7.6, 3.31, 39.0], [-9.93, 7.4, 38.48], [-8.04, 5.74, 38.24], [-5.32, 4.54, 37.94], [-9.48, 3.43, 37.27], [-7.72, 8.6, 37.31], [-10.08, 9.18, 36.66], [-8.93, 6.51, 36.13], [-7.15, 4.69, 36.11], [-0.79, 7.02, 35.53], [-10.23, 4.25, 34.97], [-8.37, 2.55, 34.92], [-9.13, 8.28, 34.41], [-6.23, 3.71, 33.79], [-8.0, 5.43, 33.79], [-10.34, 6.03, 33.14], [-9.19, 3.32, 32.65], [-0.4, 8.42, 32.6], [-8.11, 7.3, 32.04], [-6.97, 4.49, 31.43], [-8.64, 9.7, 31.44], [-9.38, 5.11, 30.88], [-10.03, 7.42, 30.29], [-8.24, 2.27, 30.28], [-7.15, 6.29, 29.58], [-9.48, 0.14, 29.3], [-7.73, 8.72, 29.08], [-8.4, 4.12, 28.49], [-0.25, 8.24, 28.01], [-9.06, 6.48, 27.93], [-6.21, 5.56, 27.26], [-9.11, 9.9, 26.92], [-4.89, 9.32, 40.55], [-2.52, 8.69, 40.22], [-5.16, 2.68, 39.65], [-6.83, 7.82, 39.59], [-4.08, 6.75, 39.0], [-6.41, 0.51, 38.48], [-4.53, 9.19, 38.24], [-1.8, 7.99, 37.94], [-5.96, 6.87, 37.27], [-4.2, 1.71, 37.31], [-6.56, 2.29, 36.66], [-5.41, 9.96, 36.13], [-3.63, 8.13, 36.11], [-7.83, 0.13, 35.53], [-6.71, 7.69, 34.97], [-4.85, 5.99, 34.92], [-5.61, 1.39, 34.41], [-2.71, 7.16, 33.79], [-4.48, 8.87, 33.79], [-6.82, 9.48, 33.14], [-5.67, 6.77, 32.65], [-7.44, 1.52, 32.6], [-4.58, 0.41, 32.04], [-3.48, 7.97, 31.46], [-5.12, 2.82, 31.33], [-5.9, 8.54, 30.91], [-6.48, 0.53, 30.31], [-4.8, 5.64, 30.28], [-3.62, 9.72, 29.63], [-5.95, 3.54, 28.74], [-4.18, 1.75, 29.1], [-4.92, 7.5, 28.63], [-7.3, 1.22, 28.0], [-5.48, 9.86, 28.0], [-2.89, 7.84, 26.97], [-3.35, 10.13, 26.64]], "relaxed_positions_A": [[-3.91, 1.21, 7.45], [-1.36, 3.96, 7.56], [-10.25, 0.4, 9.17], [-0.33, 4.75, 9.28], [-2.67, 2.52, 8.69], [-1.33, 6.54, 10.2], [-3.9, 8.98, 10.24], [-3.91, 3.78, 10.29], [-1.38, 1.4, 10.31], [-2.66, 5.21, 11.63], [-2.61, 10.33, 11.59], [-10.54, 7.77, 11.6], [-3.97, 1.34, 12.87], [-1.27, 3.83, 12.9], [-1.37, 8.98, 12.94], [-3.95, 6.54, 13.0], [0.0, 0.0, 14.24], [0.0, 5.17, 14.24], [-2.64, 2.58, 14.24], [-1.34, 6.52, 15.5], [-3.9, 8.98, 15.55], [-4.02, 3.81, 15.58], [-1.3, 1.36, 15.62], [-2.64, 5.17, 16.88], [-2.64, 0.0, 16.88], [0.0, 7.75, 16.88], [-3.98, 1.36, 18.14], [-1.26, 3.81, 18.19], [-1.38, 8.98, 18.22], [-3.94, 6.52, 18.26], [0.0, 0.0, 19.52], [0.0, 5.17, 19.52], [-2.64, 2.58, 19.52], [-1.39, 6.45, 20.81], [-3.92, 8.94, 20.83], [-4.04, 3.81, 20.85], [-1.28, 1.34, 20.88], [-2.73, 5.13, 22.26], [-2.61, 10.3, 22.11], [-10.6, 7.69, 22.14], [-3.97, 1.44, 23.16], [-1.22, 3.72, 23.41], [-1.41, 8.89, 23.49], [-4.08, 6.48, 23.65], [-5.25, 0.0, 24.47], [-5.57, 5.18, 24.96], [-2.64, 2.46, 24.69], [-3.92, 3.84, 25.91], [-1.96, 0.68, 26.09], [-9.18, 1.21, 7.45], [-6.63, 3.96, 7.56], [-4.97, 0.4, 9.17], [-5.61, 4.75, 9.28], [-7.95, 2.52, 8.69], [-6.61, 6.54, 10.2], [-9.17, 8.98, 10.24], [-9.19, 3.78, 10.29], [-6.66, 1.4, 10.31], [-7.94, 5.21, 11.63], [-7.89, 10.33, 11.59], [-5.26, 7.77, 11.6], [-9.25, 1.34, 12.87], [-6.55, 3.83, 12.9], [-6.65, 8.98, 12.94], [-9.23, 6.54, 13.0], [-5.28, 0.0, 14.24], [-5.28, 5.17, 14.24], [-7.92, 2.58, 14.24], [-6.62, 6.52, 15.5], [-9.18, 8.98, 15.55], [-9.3, 3.81, 15.58], [-6.58, 1.36, 15.62], [-7.92, 5.17, 16.88], [-7.92, 0.0, 16.88], [-5.28, 7.75, 16.88], [-9.26, 1.36, 18.14], [-6.54, 3.81, 18.19], [-6.66, 8.98, 18.22], [-9.22, 6.52, 18.26], [-5.28, 0.0, 19.52], [-5.28, 5.17, 19.52], [-7.92, 2.58, 19.52], [-6.63, 6.56, 20.73], [-9.23, 8.91, 20.79], [-9.31, 3.81, 20.85], [-6.65, 1.31, 20.93], [-8.0, 5.27, 22.1], [-8.01, 10.26, 22.14], [-5.3, 7.72, 22.18], [-9.39, 1.16, 23.5], [-6.63, 3.92, 23.33], [-6.74, 8.93, 23.49], [-9.3, 6.51, 23.6], [-10.53, 9.97, 25.02], [-0.23, 5.21, 24.82], [-7.95, 2.56, 24.57], [-9.25, 3.79, 26.05], [-6.37, 1.59, 25.78], [-1.22, 2.54, 40.65], [-9.4, 1.91, 40.31], [-1.49, 6.24, 39.75], [-3.16, 1.04, 39.69], [-0.41, 10.32, 39.1], [-2.74, 4.07, 38.58], [-0.86, 2.41, 38.34], [-8.69, 1.21, 38.04], [-2.29, 10.44, 37.37], [-0.53, 5.27, 37.41], [-2.89, 5.86, 36.76], [-1.74, 3.18, 36.23], [0.04, 1.36, 36.21], [-4.16, 3.69, 35.62], [-3.04, 0.92, 35.06], [-1.19, 9.56, 35.01], [-1.94, 4.95, 34.51], [-9.6, 0.38, 33.89], [-0.81, 2.1, 33.88], [-3.15, 2.7, 33.23], [-2.01, 10.33, 32.75], [-3.77, 5.09, 32.7], [-0.93, 3.97, 32.14], [-10.35, 1.19, 31.57], [-1.45, 6.38, 31.51], [-2.2, 1.78, 30.98], [-2.85, 4.12, 30.38], [-1.08, 9.27, 30.3], [0.11, 2.98, 29.68], [-2.26, 7.26, 29.29], [-0.58, 5.36, 29.22], [-1.12, 0.87, 28.58], [-3.45, 5.1, 28.01], [-1.87, 3.19, 28.24], [-9.59, 2.09, 27.54], [-1.12, 6.2, 26.77], [-8.26, 5.99, 40.65], [-5.89, 5.36, 40.31], [-8.53, 9.68, 39.75], [-10.2, 4.49, 39.69], [-7.45, 3.42, 39.1], [-9.78, 7.51, 38.58], [-7.9, 5.86, 38.34], [-5.17, 4.66, 38.04], [-9.33, 3.54, 37.37], [-7.57, 8.71, 37.41], [-9.93, 9.3, 36.76], [-8.78, 6.63, 36.23], [-7.0, 4.8, 36.21], [-0.64, 7.14, 35.62], [-10.08, 4.36, 35.06], [-8.22, 2.66, 35.01], [-8.98, 8.4, 34.51], [-6.08, 3.83, 33.89], [-7.85, 5.54, 33.88], [-10.19, 6.15, 33.23], [-9.05, 3.44, 32.75], [-0.25, 8.53, 32.7], [-7.97, 7.41, 32.13], [-6.85, 4.61, 31.51], [-8.46, 9.81, 31.5], [-9.27, 5.22, 30.99], [-9.88, 7.53, 30.35], [-8.09, 2.39, 30.36], [-6.99, 6.44, 29.68], [-9.3, 0.31, 29.38], [-7.54, 8.87, 29.1], [-8.29, 4.23, 28.58], [-0.12, 8.3, 28.02], [-8.85, 6.62, 28.05], [-6.1, 5.68, 27.36], [-9.07, 10.08, 27.04], [-4.74, 9.44, 40.65], [-2.37, 8.8, 40.31], [-5.01, 2.79, 39.75], [-6.68, 7.93, 39.69], [-3.93, 6.87, 39.1], [-6.26, 0.62, 38.58], [-4.38, 9.3, 38.34], [-1.65, 8.1, 38.04], [-5.81, 6.99, 37.37], [-4.05, 1.82, 37.41], [-6.41, 2.41, 36.76], [-5.26, 10.07, 36.23], [-3.48, 8.25, 36.21], [-7.68, 0.25, 35.62], [-6.56, 7.81, 35.06], [-4.71, 6.11, 35.01], [-5.46, 1.51, 34.51], [-2.56, 7.27, 33.89], [-4.33, 8.99, 33.88], [-6.67, 9.6, 33.23], [-5.53, 6.89, 32.75], [-7.29, 1.64, 32.7], [-4.43, 0.52, 32.1], [-3.35, 8.07, 31.54], [-4.96, 2.94, 31.42], [-5.78, 8.67, 31.0], [-6.34, 0.65, 30.37], [-4.65, 5.75, 30.37], [-3.4, 9.87, 29.68], [-5.82, 3.69, 28.84], [-4.05, 1.91, 29.2], [-4.79, 7.6, 28.73], [-7.15, 1.32, 28.07], [-5.12, 10.04, 27.98], [-2.79, 7.74, 27.01], [-3.73, 9.6, 26.07]], "largest_force_eV_per_A": 0.079}, "notes_on_the_results": {"warnings": ["ZnGa₂S₄'s bare levels, and so the dipole, are those of its partly filled plane, and may be far from a real surface's. So may the line-up, where the crystals hardly bond.", "The joined cell has rearranged, moving an atom of Si in TaSi₂ by 3.6 Å, and another search could end elsewhere.", "The crystals have begun to react or mix, and the values include that. These atoms have lost at least half of their shortest bonds to their own crystal, and are bonded to the other: 1 Si of TaSi₂ (from Ta to S)."]}, "run_times": ["structure search with the learned potential PET-MAD and D3 (206 atoms): 557 s on 16 vCPUs (Intel Xeon).", "r²SCAN+rVV10 potentials and edges of a bulk crystal in our DFT code (7 atoms): 5 s on 16 vCPUs (AMD EPYC).", "HSE06 band edges of a bulk crystal in our DFT code (7 atoms): 12 s on 16 vCPUs (AMD EPYC).", "r²SCAN+rVV10 relaxation of a slab in our DFT code, 7 runs (98 to 206 atoms): 68 to 1,938 s each on 16 vCPUs (AMD EPYC, Intel Xeon).", "r²SCAN+rVV10 single point of a slab in our DFT code, 3 runs (206 atoms): 274 to 428 s each on 60 vCPUs (AMD EPYC, Intel Xeon).", "r²SCAN+rVV10 single point of a slab in our DFT code, 4 runs (98 to 108 atoms): 122 to 174 s each on 16 vCPUs (AMD EPYC)."]}